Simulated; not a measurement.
{"title": "Diffusion of Mo through Ta₂AlC, as an interstitial", "series": ["Guests in Ta₂AlC, between the sites", "Mo in conducting carbides, between the sites"], "method": "Plane-wave PAW DFT in our DFT code, in a neutral periodic cell of the ideal crystal, of fixed size, at 0 K, with no zero-point energy or spin–orbit coupling. The learned potential PET-OMat-S 1.0 proposed starting structures, and gives none of the values. r²SCAN relaxed them with quicker settings: a 2×2×2 k-mesh, a smearing of 0.2 eV, coarser grids, larger cores for a host's late metals, and plane waves that fade out around 390 eV. r²SCAN's energies are single points at those structures, on a 6×6×5 mesh (interpolated from a coarser one) with that cutoff at 450 eV and a search for lower electronic and magnetic states, and are extrapolated from a smearing of 0.1 eV to none. PBEsol, RPBE and optB86b-vdW gave single points on the coarse mesh, with spin only where r²SCAN has moments and with those structures stretched to each one's own lattice, and take r²SCAN's correction for the mesh. Tantalum has 13 valence electrons.", "search": "Since a low form had been set aside, a wider search let a displaced atom go about 6.1 Å from the guest, in place of 4.7. That one isn't kept. In the one that is, the potential found 22 forms and tried 76 paths between them. Over all the searches, r²SCAN made 61 relaxations, screened the saddles that could matter by single points, and made 34 climbing-image elastic bands, from bent starts. No saddle's vibrations were calculated. The search lets the guest push out a host atom that stays near, but adds no other defect to the ideal crystal. This is diffusion through the perfect lattice, while in a real film grain boundaries are often much faster.", "definitions": "The migration barrier is the highest saddle of the lowest path found on which the guest can travel without end, over the defect's lowest form. The highest saddle over the guest's own element is the solution energy plus the barrier. The guest comes from body-centred cubic Mo. The host's formation energy takes its carbon from diamond. A relaxation volume is by how much the defect would swell the crystal at a fixed shape (which the bulk modulus also assumes), and directions are on the conventional cell's three axes.", "known_errors": "Interstitials' barriers in compounds haven't been checked against measurements. In tests, a final mesh 1.6 times as dense moved 9 barriers by 0.01 eV on average (0.4% of their size, and 0.03 eV at most), and 21 vacancies' formation energies by 0.03 eV on average (1.4% of their size, and 0.13 eV at most). Cells of twice the size moved 14 barriers by 0.09 eV on average (3.0% of their size, and 0.39 eV at most), and 12 vacancies' formation energies by 0.07 eV on average (2.3% of their size, and 0.29 eV at most). VASP in our DFT code's place moved 7 barriers by 0.01 eV on average (0.3% of their size, and 0.02 eV at most), and 4 vacancies' formation energies by 0.01 eV on average (0.3% of their size, and 0.02 eV at most). The search can miss a lower path or form. Of 53 routes that a test searched again, twice as hard and with other potentials, 4 ended with a saddle or a resting form over 0.1 eV lower, and 2 with one that much higher, by up to 23% of the barrier. ", "host": {"name": "Ta₂AlC", "structure": "layered MAX phase", "space_group": "P6_3/mmc (194)", "r²SCAN lattice constants, Å": [3.076, 3.076, 13.93], "r²SCAN bulk modulus, GPa": 205, "supercell": "128 sites, at least 12.3 Å from their images", "formation energy, eV per atom": {"r²SCAN": -0.62, "PBEsol": -0.58, "RPBE": -0.56, "optB86b-vdW": -0.57}}, "values": {"migration barrier, eV": {"r²SCAN": 1.18, "PBEsol": 0.99, "RPBE": 0.97, "optB86b-vdW": 0.99}, "solution energy, eV": {"r²SCAN": 2.72, "PBEsol": 2.79, "RPBE": 2.67, "optB86b-vdW": 2.69}, "highest saddle over the guest's own element, eV": {"r²SCAN": 3.9, "PBEsol": 3.78, "RPBE": 3.64, "optB86b-vdW": 3.68}, "directions": "That barrier is for travel within the (0 0 1) plane or any equivalent.", "migration barrier in all three dimensions (an upper bound), eV": {"r²SCAN": 8.72, "PBEsol": 8.4, "RPBE": 8.06, "optB86b-vdW": 8.22}, "agreement": "r²SCAN, PBEsol, RPBE and optB86b-vdW put the migration barrier from 0.97 to 1.18 eV, a spread of 18% of r²SCAN's value."}, "rates": {"about": "Each is log₁₀ of a rate in s⁻¹, as ν exp(−E/kT) with that functional's energy. ν is 4.5 THz, the frequency in a sine-shaped well of the limiting hop's r²SCAN height, length and mass. That leaves out the entropy and the number of equivalent hops, which can add two or more decades, and an error of 0.1 eV is 0.75 decades at 400 °C.", "one interstitial's passages over the highest saddle": {"100 °C": {"r²SCAN": -3.3, "PBEsol": -0.7, "RPBE": -0.5, "optB86b-vdW": -0.7}, "400 °C": {"r²SCAN": 3.8, "PBEsol": 5.2, "RPBE": 5.4, "optB86b-vdW": 5.2}, "800 °C": {"r²SCAN": 7.1, "PBEsol": 8.0, "RPBE": 8.1, "optB86b-vdW": 8.0}}}, "the lowest form, in r²SCAN": {"form": "The guest lies off the sites, 0.95 Å from the nearest. Empty or shared site: Al (0.9 Å from the guest). An atom of Al (2.4 Å from the guest) lies off the sites, 2.35 Å from an atom of Al.", "guest's nearest atoms' distances, Å": {"Al": [2.36, 2.48, 2.61, 2.91], "Ta": [2.66, 2.66, 2.79, 2.79]}, "guest's moment, μB": 0.0, "relaxation volume, Å³": 14.9, "atoms around the guest (x y z from it, Å)": "Al -0.78 2.23 0.00; Al 0.85 -2.33 0.00; Al 2.53 0.67 0.00; Ta -0.70 -1.21 -2.26; Ta -0.70 -1.21 2.26; Ta 0.84 1.49 -2.20; Ta 0.84 1.49 2.20; Al -2.17 -1.94 0.00; Ta 2.33 -1.16 2.19; Ta 2.33 -1.16 -2.19; Ta -2.26 1.51 -2.19; Ta -2.26 1.51 2.19"}, "the highest saddle, in r²SCAN": {"on a hop in which": "an atom of Al moves 1.45 Å, an atom of Al moves 1.45 Å and the guest moves 1.29 Å", "guest's nearest atoms' distances, Å": {"Al": [2.44, 2.45, 2.59, 2.84], "Ta": [2.62, 2.63, 3.07, 3.07, 3.08, 3.08]}, "guest's moment, μB": 0.0, "relaxation volume, Å³": 17.0, "atoms around the guest (x y z from it, Å)": "Al -2.44 -0.10 0.00; Al 2.44 -0.10 -0.01; Al 0.00 -2.59 0.00; Ta 0.00 1.25 2.30; Ta 0.00 1.25 -2.31; Al 0.00 2.84 0.00; Ta 1.52 -1.46 2.23; Ta -1.52 -1.47 2.23; Ta 1.52 -1.46 -2.24; Ta -1.52 -1.46 -2.24"}, "path": {"about": "Energies here are r²SCAN's with the quicker settings, over form A, which is the lowest with the final ones. These hops can be repeated without end, and each round advances the guest by 2.66 Å along [1 2 0] on average.", "forms": {"A": {"energy, eV": 0.0, "form": "The guest lies off the sites, 0.95 Å from the nearest. Empty or shared site: Al (0.9 Å from the guest). An atom of Al (2.4 Å from the guest) lies off the sites, 2.35 Å from an atom of Al."}}, "hops": [{"from": "A", "to": "A", "in which": "an atom of Al moves 1.45 Å, an atom of Al moves 1.45 Å and the guest moves 1.29 Å"}, {"from": "A", "to": "A", "in which": "the guest moves 1.44 Å", "top, eV": 0.95}, {"from": "A", "to": "A", "in which": "an atom of Al moves 3.0 Å, an atom of Al moves 1.83 Å and an atom of Al moves 1.83 Å", "top, eV": 0.49}]}, "run_times": ["r²SCAN relaxation of the perfect supercell, in our DFT code (128 atoms): 80 s on 16 vCPUs (AMD EPYC).", "r²SCAN single points at the full cutoff, on the fine mesh with a search for lower electronic states, and on the coarse mesh, in our DFT code (128 atoms): 339 s on 32 vCPUs (AMD EPYC).", "single points in PBEsol, RPBE, optB86b-vdW, in our DFT code (128 atoms): 121 s on 8 vCPUs (AMD EPYC).", "relaxations of a reference crystal or molecule in each functional, in our DFT code, 10 runs (1 to 8 atoms): 5 to 43 s each on 8 vCPUs (AMD EPYC).", "a search for forms and paths with the learned potential PET-OMat-S 1.0, which only proposes structures, 2 runs (129 atoms): 1,062 to 1,325 s each on 8 vCPUs (AMD EPYC, Intel Xeon).", "a stretch of the search for the lowest path, which is many r²SCAN relaxations and elastic bands, in our DFT code, 11 runs (129 atoms): 9 to 4,929 s each on 16 vCPUs (AMD EPYC, Intel Xeon).", "a stretch of the search for the lowest path, which is many r²SCAN relaxations and elastic bands, in our DFT code (129 atoms): 735 s on one H100.", "r²SCAN single points at the full cutoff, on the fine mesh with a search for lower electronic states, and on the coarse mesh, in our DFT code, 5 runs (129 atoms): 39 to 47 s each on one H100.", "single points in PBEsol, RPBE, optB86b-vdW, in our DFT code (129 atoms): 34 s on one H100.", "single points in HSE06, in our DFT code (129 atoms): 50 s on one H100."]}